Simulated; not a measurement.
{"series": "Adsorption of CO on GaN(0001)", "what_changes": "how the surface is ended", "about": "These values are gathered from the members' own records, and the series may have further members that aren't given here. A pair of members is compared in the methods that have both. The methods disagree on it if two put it in opposite orders, each by more than any stated margin, and it's otherwise too close to tell if one is within that margin. Signs are counted likewise. A percentage is null where the mean size is within the margin. Agreement between methods doesn't show that they're right.", "quantities": [{"quantity": "adsorption energy, in eV", "methods_and_checks": ["Plane-wave PAW DFT, with one adsorbate in a periodic slab's cell. A learned potential proposed the poses, r²SCAN+rVV10 relaxed the best, and the other functionals took its lowest structure, which they relaxed again on metals and left as it was elsewhere, so another form may be lower in them. Each value is for the lowest structure found in which the adsorbate stays whole, counted from the clean slab and the free adsorbate, and is negative for binding. A member that reacted in every start, or in effect in its lowest structure, is missing. Reactions weren't searched for and no barrier was calculated, so a member with no remark on a lower product may be only metastable too. Members can also differ in their cell, as each one's coverage shows, and unlike surfaces in their slab's thickness and in how fully they're ended."], "members": [{"member": "GaN(0001), with three Cl for every four top Ga atoms", "note": "1.0 per nm²; C bonded to the surface's Ga at 2.17 Å; its class is unchecked against measurements; its own record has a doubt", "r²SCAN+rVV10": -0.26, "rev-vdW-DF2": -0.08, "RPBE-D3": -0.03, "HSE06-D3": -0.22, "ωB97M-V": -0.15}, {"member": "GaN(0001), with three F for every four top Ga atoms", "note": "1.0 per nm²; C bonded to the surface's Ga at 2.12 Å; its class is unchecked against measurements", "r²SCAN+rVV10": -0.99, "rev-vdW-DF2": -0.81, "RPBE-D3": -0.74, "HSE06-D3": -0.93, "ωB97M-V": -0.87}, {"member": "GaN(0001), with H on three in four of the top Ga atoms", "note": "1.0 per nm²; C bonded to the surface's Ga at 2.23 Å; its class is unchecked against measurements", "r²SCAN+rVV10": -0.83, "rev-vdW-DF2": -0.68, "RPBE-D3": -0.61, "HSE06-D3": -0.79, "ωB97M-V": -0.76}, {"member": "GaN(0001), with NH₂ on three in four of the top Ga atoms and NH₃ on the rest", "note": "1.0 per nm²; no bond to the surface; its class is unchecked against measurements", "r²SCAN+rVV10": -0.14, "rev-vdW-DF2": -0.11, "RPBE-D3": -0.14, "HSE06-D3": -0.14, "ωB97M-V": -0.14}, {"member": "GaN(0001), with OH on three in four of the top Ga atoms and H₂O on the rest", "note": "1.0 per nm²; no bond to the surface; counted from a metastable form of the clean slab; the search also met a lower product of a reaction, at -1.07 eV in r²SCAN+rVV10; its class is unchecked against measurements", "r²SCAN+rVV10": -0.2, "rev-vdW-DF2": -0.18, "RPBE-D3": -0.18, "HSE06-D3": -0.21, "ωB97M-V": -0.17}], "agreement": {"margin": 0.05, "all methods": {"on_each_member's_sign": {"agree": 4, "disagree": 0, "too_close_to_tell": 1}, "on_each_pair's_order": {"agree": 7, "disagree": 2, "too_close_to_tell": 1}}, "rev-vdW-DF2 against r²SCAN+rVV10": {"on_each_member's_sign": {"agree": 5, "disagree": 0}, "on_each_pair's_order": {"agree": 8, "disagree": 1, "too_close_to_tell": 1}, "mean_difference": 0.112, "mean_absolute_difference_as_percent_of_the_mean_size": 23.1, "mean_absolute_difference_in_changes_between_members_as_percent_of_their_mean_size": 20.2}, "RPBE-D3 against r²SCAN+rVV10": {"on_each_member's_sign": {"agree": 4, "disagree": 0, "too_close_to_tell": 1}, "on_each_pair's_order": {"agree": 7, "disagree": 2, "too_close_to_tell": 1}, "mean_difference": 0.144, "mean_absolute_difference_as_percent_of_the_mean_size": 29.8, "mean_absolute_difference_in_changes_between_members_as_percent_of_their_mean_size": 30.5}, "HSE06-D3 against r²SCAN+rVV10": {"on_each_member's_sign": {"agree": 5, "disagree": 0}, "on_each_pair's_order": {"agree": 9, "disagree": 0, "too_close_to_tell": 1}, "mean_difference": 0.026, "mean_absolute_difference_as_percent_of_the_mean_size": 6.2, "mean_absolute_difference_in_changes_between_members_as_percent_of_their_mean_size": 7.7}, "ωB97M-V against r²SCAN+rVV10": {"on_each_member's_sign": {"agree": 5, "disagree": 0}, "on_each_pair's_order": {"agree": 7, "disagree": 0, "too_close_to_tell": 3}, "mean_difference": 0.066, "mean_absolute_difference_as_percent_of_the_mean_size": 13.6, "mean_absolute_difference_in_changes_between_members_as_percent_of_their_mean_size": 13.7}}}]}